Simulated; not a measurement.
{"formula": "CaLaNi2Ga4", "space_group": "Amm2", "property": "plasma frequency and Fermi velocity", "method": {"name": "r²SCAN", "program": "The DFT code and BoltzTraP2 26.3.1", "known_error": "In our tests on 28 metals, its plasma frequencies missed the measured ones by 13% in the median and were mostly too high, most of all in the magnets Fe and FeSn, at 1.7 and 2.6 times the measured."}, "notes": ["BoltzTraP2 interpolated the bands from 1576 irreducible k-points. The sums over the Fermi surface are at 300 K, without spin–orbit coupling. The plasma frequency is Drude's, unscreened. All electrons are taken to have one mean free path λ, which isn't calculated. Correlations that make electrons heavier are left out."], "structure": {"cell": {"a": 6.904, "b": 4.022, "c": 10.806}, "sites": [["Ca", "2a", 0, 0, 0], ["La", "2b", 0.5, 0, 0.1089], ["Ni", "2a", 0, 0, 0.2728], ["Ni", "2b", 0.5, 0, 0.8344], ["Ga", "4c", 0.1895, 0, 0.7245], ["Ga", "4c", 0.3048, 0, 0.3888]], "relaxed_in": "r²SCAN", "starting_structure": "a guess, made by putting other elements into a known structure and scaling its cell"}, "values": {"plasma_frequency_eV": 3.82, "rms_fermi_velocity_1e5_m_per_s": 4.47, "resistivity_times_mean_free_path_1e-16_ohm_m2": 16.0, "lowest_plasma_frequency_eV": 3.28, "highest_plasma_frequency_eV": 4.45, "resistivity_times_mean_free_path_along_best_axis_1e-16_ohm_m2": 12.3, "resistivity_times_mean_free_path_along_worst_axis_1e-16_ohm_m2": 20.0}, "ground_state": {"method": "r²SCAN", "program": "dft", "energy_above_hull_meV_per_atom": 34, "magnetic_order": "none"}, "notes_on_the_results": {"notes": ["The plasma frequency is 4.45 eV along b, 3.63 along a and 3.28 along c, with a root mean square of 3.82. On their own k-mesh, these sums have 0.52 states per eV and atom at the Fermi level.", "The resistivity times λ is 12.3 × 10⁻¹⁶ Ω m² along b, 17.8 along a and 20.0 along c, with a harmonic mean of 16.0."]}, "run_times": {"this_property": ["r²SCAN single point with band energies (8 atoms, 300 k-points, bands at 102 k-points): 36 s on 4 vCPUs (AMD EPYC).", "r²SCAN single point with band energies, 6 runs (8 atoms, 300 k-points): from 16 s (bands at 228 k-points) to 47 s (bands at 1,576 k-points) on 16 vCPUs (AMD EPYC), summing to 2.5 min.", "BoltzTraP2, band interpolation and Boltzmann transport, 4 runs (8 atoms, 6 bands): from 6 s (102 irreducible k-points) to 17 s (1,576 irreducible k-points) on 4 vCPUs (AMD EPYC), summing to 37 s.", "Together these used 46 vCPU-minutes."]}}